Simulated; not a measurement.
{"material": "P-4m2 AlInP₂(100) [zincblende (110)] on P-3m1 Ba₃MgNb₂O₉(11-20)", "family": "junctions of semiconductors and insulators", "design": {"substrate": "Ba3MgNb2O9", "film": "AlInP2", "fit": 1}, "method": "One abrupt interface between two stoichiometric slabs in vacuum, at 0 K, with the film strained to the substrate. Indices are on the axes of each space group's standard setting. Each crystal was relaxed beforehand in r²SCAN+rVV10 in VASP. The learned potential PET-MAD ranked its faces and endings, and with D3 chose the arrangement, and but for magnetic metals and some other magnets set the film's thinning and inner displacements and each slab's far face, which DFT holds as they are. r²SCAN+rVV10 in our DFT code (PAW, 480 eV, dipole correction) relaxed up to 6 Å on each side of the interface, and the same atoms of each slab alone, for up to three pairs of endings. The values are those of the pair with the highest work of separation less the cost of its two cuts, which is the potential's less what the bare slabs gain in DFT. Band edges are those of the unstrained bulk crystals in HSE06, plus any spin–orbit shift from r²SCAN in VASP, lined up by the atoms' potentials in each slab's middle, and followed to the interface along any field there.", "check_against_measurements": {"summary": "The valence offsets were compared with published measurements on 103 pairs, whatever face was measured, and the conduction offsets on 40, many of them derived from measured gaps. They were 0.91 and 0.93 eV off (root mean square). Half of the valence offsets were within 0.38 eV, but 19 missed by over 1 eV, and the worst by 3.9 eV. Sorted afterwards, those with a face that is said to be made neutral by a partly filled plane, or with a warning of a field, did no better than predicting no change, and those with a gap of over 6 eV were about 1.2 eV off. The work and the dipole are unchecked. About a fifth of the library was added after this comparison: most of its magnets, ordered alloys and semimetals, every crystal of over 24 atoms, and those with Pr, Nd or a noble gas.", "properties": {"valence offset": {"bar": "missed, with a mean error in a change of 0.92 eV, against a bar of 0.35 and 1.76 for predicting no change", "least_change_taken_as_resolved": "0.95 eV"}, "conduction offset": {"bar": "missed, with a mean error in a change of 0.70 eV, against a bar of 0.35 and 1.42 for predicting no change", "least_change_taken_as_resolved": "0.95 eV"}}}, "warnings": ["Under this face, AlInP₂'s ordered cell has planes with unlike shares of In and Al, where a random alloy's are alike. So its bare levels and the values belong to this ordering and ending, and needn't be the alloy's.", "AlInP₂ is a small ordered cell, which stands for a crystal whose mixed atoms are usually disordered. Its gap and band edges may differ from a random one's by a few tenths of an eV.", "Nothing tests how far the two crystals would react in time, or whether this interface could be grown. Other faces, endings or oxygen contents can give very different values."], "caution": "Some of these results are doubtful; see the notes after them.", "substrate": {"formula": "Ba3MgNb2O9", "space_group": "P-3m1", "lattice_lengths_A": [5.762, 5.762, 7.072], "face": "(11-20)", "cells_in_the_ending": 1, "outer_planes_before_relaxing": "O₃, Ba₃MgNb₂O₃ at 1.4 Å, O₆ at 2.9 Å (the cut goes through a plane of O₆, and leaves it partly filled, with O₃)", "on_the_relaxed_bare_face": "each element's outermost atom lies at a depth of 0.0 Å for O, 1.1 Å for Ba, 1.2 Å for Nb and 1.7 Å for Mg", "hse06_gap_eV": 4.26, "r2scan_rvv10_gap_without_spin_orbit_coupling_eV": 3.29, "spin_orbit_coupling_included": true, "bare_ionisation_energy_eV": 7.1, "bare_electron_affinity_eV": 2.84}, "film": {"formula": "AlInP2", "space_group": "P-4m2", "lattice_lengths_A": [4.0, 4.0, 5.688], "face": "(100)", "cells_in_the_ending": 1, "outer_planes_before_relaxing": "AlP, InP at 2.0 Å", "on_the_relaxed_bare_face": "each element's outermost atom lies at a depth of 0.0 Å for P, 0.6 Å for Al and 2.1 Å for In", "note": "The lattice lengths are the unstrained crystal's, and the bare levels the strained film's.", "hse06_gap_eV": 2.19, "r2scan_rvv10_gap_without_spin_orbit_coupling_eV": 1.84, "spin_orbit_coupling_included": true, "bare_ionisation_energy_eV": 5.99, "bare_electron_affinity_eV": 3.81}, "fit": "3 cells of AlInP₂(100) on 1 of Ba₃MgNb₂O₉(11-20), with [011] along [0001], in 70.6 Å² and 165 atoms; the film is strained by +2.0% and +1.4% in the plane and −0.9% along its normal", "values": {"valence_offset_eV": 3.23, "conduction_offset_eV": 1.16, "work_of_separation_J_per_m2": 1.44, "shortest_distance_across_A": 1.82, "interface_dipole_eV": 2.12, "alignment": "staggered (type II), with the lower conduction edge in Ba₃MgNb₂O₉ and the higher valence edge in AlInP₂"}, "standard_errors": {}, "definitions": {"valence_offset_eV": "The film's valence edge less the substrate's.", "conduction_offset_eV": "The film's conduction edge less the substrate's.", "work_of_separation_J_per_m2": "The energy to part the interface into two relaxed slabs, with the film still strained.", "shortest_distance_across_A": "The shortest distance between an atom of the substrate and one of the film.", "interface_dipole_eV": "How far joining raises the film's levels against the substrate's, from where a common vacuum level puts them."}, "search": ["the learned potential PET-MAD, with D3's dispersion, relaxed 64 placings of 2 pairs of endings, and has a work of separation of 1.44 J/m² for this one", "Ba₃MgNb₂O₉ ends, before relaxing and in one cell of its face, in O₃, Ba₃MgNb₂O₃ at 1.4 Å, O₆ at 2.9 Å (the cut goes through a plane of O₆, and leaves it partly filled, with O₃)", "AlInP₂ ends, before relaxing and in one cell of its face, in AlP, InP at 2.0 Å", "AlInP₂'s indices are on its ordered cell's axes, and its (100) is the (110) face of its parent zincblende"], "other_endings": ["in the same DFT with AlInP₂ ending in InP, AlP at 2.0 Å, which ranks 0.45 J/m² behind: valence offset +2.49 eV, conduction offset +0.42 eV, dipole +1.23 eV and work of separation 0.99 J/m², with a bare ionisation energy of 5.84 eV for AlInP₂ and In–O nearest across (its joined cell's furthest atom, of O, moved 0.57 Å)"], "bonding": "shortest distance across 1.82 Å (Al–O, the film's atom first); contacts within 1.17 times their covalent radii and 0.7 Å of both atoms' shortest: Al–O 4.3 per nm² at 1.82–1.84 Å, P–Mg 1.4 per nm² at 2.66 Å, P–Ba 2.8 per nm² at 2.99–3.20 Å", "structure": {"cell_A": [[7.072, 0.0, 0.0], [0.0, 9.98, 0.0], [0.0, 0.0, 53.76]], "symbols": "O O O Ba Ba Ba Mg Nb Nb O O O O O O O O O Ba Ba Ba Mg Nb Nb O O O O O O O O O Ba Ba Ba Mg Nb Nb O O O O O O O O O Ba Ba Ba Mg Nb Nb O O O O O O O O O Ba Ba Ba Mg Nb Nb O O O O O O O O O Ba Ba Ba Mg Nb Nb O O O O O O O O O Ba Ba Ba Mg Nb Nb O O O O O O In P Al P In P Al P In P Al P In P Al P In P Al P In P Al P In P Al P In P Al P In P Al P In P Al P In P Al P In P Al P In P Al P In P Al P In P Al P", "substrate_atoms": 105, "positions_from_the_learned_potential_A": [[0.17, 2.38, 7.51], [2.36, 5.95, 7.3], [4.81, 4.14, 7.22], [0.02, 0.08, 8.7], [4.77, 6.4, 8.55], [2.38, 3.41, 8.23], [3.49, 9.96, 8.87], [1.4, 6.6, 8.68], [5.79, 3.18, 8.39], [0.07, 5.15, 8.63], [2.2, 8.44, 8.51], [4.67, 1.57, 8.49], [4.8, 4.1, 9.95], [2.43, 5.94, 10.06], [7.03, 7.56, 9.93], [7.0, 2.43, 10.17], [2.25, 0.91, 10.01], [4.77, 9.07, 10.01], [7.04, 4.96, 11.43], [4.7, 1.73, 11.46], [2.36, 8.35, 11.55], [3.59, 4.96, 11.46], [1.24, 1.74, 11.46], [5.83, 8.31, 11.47], [0.0, 9.94, 11.48], [2.3, 3.31, 11.48], [4.8, 6.69, 11.48], [4.76, 9.13, 12.87], [2.31, 0.85, 12.87], [0.0, 2.49, 12.91], [0.0, 7.48, 12.91], [2.31, 5.84, 12.95], [4.76, 4.14, 12.95], [0.0, 9.98, 14.35], [4.72, 6.65, 14.35], [2.36, 3.33, 14.35], [3.54, 9.98, 14.35], [1.27, 6.65, 14.35], [5.8, 3.33, 14.35], [0.0, 4.99, 14.35], [2.31, 8.27, 14.35], [4.76, 1.71, 14.35], [4.76, 4.14, 15.75], [2.31, 5.84, 15.75], [0.0, 7.48, 15.79], [0.0, 2.49, 15.79], [2.31, 0.85, 15.83], [4.76, 9.13, 15.83], [0.0, 4.99, 17.23], [4.72, 1.66, 17.23], [2.36, 8.32, 17.23], [3.54, 4.99, 17.23], [1.27, 1.66, 17.23], [5.8, 8.32, 17.23], [0.0, 9.98, 17.23], [2.31, 3.28, 17.23], [4.76, 6.7, 17.23], [4.76, 9.13, 18.64], [2.31, 0.85, 18.64], [0.0, 2.49, 18.67], [0.0, 7.48, 18.67], [2.31, 5.84, 18.71], [4.76, 4.14, 18.71], [0.0, 9.98, 20.11], [4.72, 6.65, 20.11], [2.36, 3.33, 20.11], [3.54, 9.98, 20.11], [1.27, 6.65, 20.11], [5.8, 3.33, 20.11], [0.0, 4.99, 20.11], [2.31, 8.27, 20.11], [4.76, 1.71, 20.11], [4.76, 4.14, 21.52], [2.31, 5.84, 21.52], [0.0, 7.48, 21.56], [0.0, 2.49, 21.56], [2.31, 0.85, 21.59], [4.76, 9.13, 21.59], [0.01, 4.96, 22.99], [4.71, 1.69, 22.97], [2.36, 8.33, 22.92], [3.57, 4.95, 22.97], [1.27, 1.7, 23.0], [5.82, 8.32, 22.97], [7.07, 9.95, 23.03], [2.31, 3.3, 22.97], [4.77, 6.7, 22.97], [4.79, 9.08, 24.46], [2.28, 0.95, 24.44], [0.0, 2.53, 24.39], [7.03, 7.42, 24.5], [2.43, 5.79, 24.57], [4.81, 4.1, 24.5], [7.02, 9.84, 25.9], [4.74, 6.48, 25.71], [2.39, 3.27, 26.11], [3.45, 9.97, 25.74], [1.32, 6.63, 25.79], [5.85, 3.16, 25.89], [0.14, 5.06, 25.85], [2.15, 8.41, 25.53], [4.72, 1.67, 25.74], [4.94, 4.17, 27.27], [2.29, 6.74, 27.43], [7.05, 2.07, 27.09], [4.6, 1.8, 45.97], [6.84, 0.9, 46.54], [0.73, 1.58, 44.49], [2.96, 0.66, 44.46], [4.26, 1.57, 42.43], [6.71, 0.81, 42.46], [0.71, 1.56, 40.47], [2.94, 0.64, 40.48], [4.25, 1.56, 38.5], [6.69, 0.8, 38.49], [0.71, 1.56, 36.51], [2.94, 0.64, 36.51], [4.25, 1.56, 34.53], [6.69, 0.8, 34.53], [0.67, 1.56, 32.51], [2.93, 0.69, 32.49], [4.12, 1.48, 30.32], [6.59, 0.78, 30.53], [0.68, 1.83, 28.74], [2.73, 0.42, 28.29], [2.24, 5.13, 45.97], [4.48, 4.22, 46.54], [5.44, 4.9, 44.49], [0.6, 3.98, 44.46], [1.9, 4.89, 42.43], [4.36, 4.13, 42.46], [5.43, 4.89, 40.47], [0.59, 3.96, 40.48], [1.89, 4.89, 38.5], [4.33, 4.12, 38.49], [5.43, 4.89, 36.51], [0.59, 3.96, 36.51], [1.89, 4.89, 34.53], [4.33, 4.12, 34.53], [5.46, 4.86, 32.56], [0.6, 3.95, 32.61], [2.03, 4.95, 30.76], [4.39, 4.06, 30.6], [5.67, 4.91, 28.77], [0.84, 4.13, 28.82], [6.95, 8.46, 45.97], [2.12, 7.55, 46.54], [3.09, 8.23, 44.49], [5.32, 7.31, 44.46], [6.62, 8.22, 42.43], [2.0, 7.46, 42.46], [3.07, 8.21, 40.47], [5.3, 7.29, 40.48], [6.6, 8.22, 38.5], [1.97, 7.45, 38.49], [3.07, 8.21, 36.51], [5.3, 7.29, 36.51], [6.6, 8.22, 34.53], [1.97, 7.45, 34.53], [3.11, 8.27, 32.59], [5.32, 7.29, 32.55], [6.63, 8.22, 30.54], [2.0, 7.47, 30.7], [3.06, 7.89, 28.63], [5.46, 7.36, 28.49]], "relaxed_positions_A": [[0.17, 2.38, 7.51], [2.36, 5.95, 7.3], [4.81, 4.14, 7.22], [0.02, 0.08, 8.7], [4.77, 6.4, 8.55], [2.38, 3.41, 8.23], [3.49, 9.96, 8.87], [1.4, 6.6, 8.68], [5.79, 3.18, 8.39], [0.07, 5.15, 8.63], [2.2, 8.44, 8.51], [4.67, 1.57, 8.49], [4.8, 4.1, 9.95], [2.43, 5.94, 10.06], [7.03, 7.56, 9.93], [7.0, 2.43, 10.17], [2.25, 0.91, 10.01], [4.77, 9.07, 10.01], [7.04, 4.96, 11.43], [4.7, 1.73, 11.46], [2.36, 8.35, 11.55], [3.59, 4.96, 11.46], [1.24, 1.74, 11.46], [5.83, 8.31, 11.47], [0.0, 9.94, 11.48], [2.3, 3.31, 11.48], [4.8, 6.69, 11.48], [4.76, 9.13, 12.87], [2.31, 0.85, 12.87], [0.0, 2.49, 12.91], [0.0, 7.48, 12.91], [2.31, 5.84, 12.95], [4.76, 4.14, 12.95], [0.0, 9.98, 14.35], [4.72, 6.65, 14.35], [2.36, 3.33, 14.35], [3.54, 9.98, 14.35], [1.27, 6.65, 14.35], [5.8, 3.33, 14.35], [0.0, 4.99, 14.35], [2.31, 8.27, 14.35], [4.76, 1.71, 14.35], [4.76, 4.14, 15.75], [2.31, 5.84, 15.75], [0.0, 7.48, 15.79], [0.0, 2.49, 15.79], [2.31, 0.85, 15.83], [4.76, 9.13, 15.83], [0.0, 4.99, 17.23], [4.72, 1.66, 17.23], [2.36, 8.32, 17.23], [3.54, 4.99, 17.23], [1.27, 1.66, 17.23], [5.8, 8.32, 17.23], [0.0, 9.98, 17.23], [2.31, 3.28, 17.23], [4.76, 6.7, 17.23], [4.76, 9.13, 18.64], [2.31, 0.85, 18.64], [0.0, 2.49, 18.67], [0.0, 7.48, 18.67], [2.31, 5.84, 18.71], [4.76, 4.14, 18.71], [0.0, 9.98, 20.11], [4.72, 6.65, 20.11], [2.36, 3.33, 20.11], [3.54, 9.98, 20.11], [1.27, 6.65, 20.11], [5.8, 3.33, 20.11], [0.0, 4.99, 20.11], [2.31, 8.27, 20.11], [4.76, 1.71, 20.11], [4.76, 4.14, 21.52], [2.31, 5.84, 21.52], [0.0, 7.48, 21.56], [0.0, 2.49, 21.56], [2.31, 0.85, 21.59], [4.76, 9.13, 21.59], [0.0, 4.96, 23.0], [4.71, 1.69, 22.98], [2.36, 8.34, 22.94], [3.57, 4.95, 22.98], [1.27, 1.7, 23.01], [5.81, 8.32, 22.99], [7.07, 9.96, 23.02], [2.31, 3.3, 22.95], [4.77, 6.69, 22.95], [4.77, 9.07, 24.45], [2.29, 0.95, 24.43], [0.02, 2.53, 24.38], [7.02, 7.43, 24.48], [2.43, 5.8, 24.56], [4.82, 4.09, 24.49], [7.0, 9.83, 25.95], [4.74, 6.46, 25.71], [2.4, 3.27, 26.12], [3.44, 9.97, 25.75], [1.32, 6.63, 25.8], [5.85, 3.15, 25.9], [0.14, 5.07, 25.82], [2.11, 8.42, 25.53], [4.73, 1.67, 25.73], [4.96, 4.17, 27.27], [2.34, 6.73, 27.41], [7.06, 2.09, 27.08], [4.63, 1.8, 45.99], [6.87, 0.89, 46.56], [0.76, 1.57, 44.5], [2.99, 0.65, 44.47], [4.29, 1.57, 42.44], [6.74, 0.81, 42.48], [0.74, 1.56, 40.49], [2.97, 0.64, 40.49], [4.28, 1.56, 38.51], [6.72, 0.8, 38.51], [0.74, 1.56, 36.53], [2.97, 0.64, 36.53], [4.28, 1.56, 34.55], [6.72, 0.8, 34.55], [0.69, 1.56, 32.54], [2.96, 0.69, 32.49], [4.14, 1.48, 30.34], [6.62, 0.79, 30.53], [0.69, 1.86, 28.75], [2.74, 0.42, 28.27], [2.27, 5.13, 45.99], [4.51, 4.22, 46.56], [5.47, 4.9, 44.5], [0.63, 3.98, 44.47], [1.93, 4.89, 42.44], [4.39, 4.13, 42.48], [5.46, 4.88, 40.49], [0.62, 3.96, 40.49], [1.92, 4.89, 38.51], [4.36, 4.12, 38.51], [5.46, 4.88, 36.53], [0.62, 3.96, 36.53], [1.92, 4.89, 34.55], [4.36, 4.12, 34.55], [5.48, 4.86, 32.58], [0.62, 3.95, 32.63], [2.03, 4.94, 30.78], [4.41, 4.06, 30.6], [5.68, 4.9, 28.77], [0.88, 4.18, 28.78], [6.98, 8.45, 45.99], [2.15, 7.55, 46.56], [3.12, 8.23, 44.5], [5.35, 7.31, 44.47], [6.65, 8.22, 42.44], [2.03, 7.46, 42.48], [3.1, 8.21, 40.49], [5.33, 7.29, 40.49], [6.63, 8.22, 38.51], [2.0, 7.45, 38.51], [3.1, 8.21, 36.53], [5.33, 7.29, 36.53], [6.63, 8.22, 34.55], [2.0, 7.45, 34.55], [3.13, 8.27, 32.6], [5.34, 7.29, 32.54], [6.65, 8.22, 30.56], [2.02, 7.46, 30.69], [3.06, 7.9, 28.63], [5.49, 7.37, 28.46]], "largest_force_eV_per_A": 0.051}, "notes_on_the_results": {"warnings": ["Ba₃MgNb₂O₉'s bare levels, and so the dipole, are those of its partly filled plane, and may be far from a real surface's. So may the line-up, where the crystals hardly bond."]}, "run_times": ["structure search with the learned potential PET-MAD and D3 (165 atoms): 631 s on 16 vCPUs (AMD EPYC).", "r²SCAN+rVV10 potentials and edges of a bulk crystal in our DFT code, 2 runs (4 to 15 atoms): 5 to 8 s each on 16 vCPUs (AMD EPYC).", "HSE06 band edges of a bulk crystal in our DFT code, 2 runs (4 to 15 atoms): 7 to 10 s each on 16 vCPUs (AMD EPYC).", "r²SCAN+rVV10 relaxation of a slab in our DFT code, 5 runs (60 to 165 atoms): 42 to 397 s each on 16 vCPUs (Intel Xeon).", "r²SCAN+rVV10 single point of a slab in our DFT code, 5 runs (60 to 165 atoms): 25 to 223 s each on 16 vCPUs (Intel Xeon)."]}